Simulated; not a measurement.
{"series": "Pd clusters on hydroxylated α-Al₂O₃(0001), with 15.3 bridging OH per nm²", "what_changes": "the number of atoms", "about": "These values are gathered from the members' own records, and the series may have further members that aren't given here. A pair of members is compared in the methods that have both. The methods disagree on it if two put it in opposite orders, each by more than any stated margin, and it's otherwise too close to tell if one is within that margin. Signs are counted likewise. A percentage is null where the mean size is within the margin. Agreement between methods doesn't show that they're right.", "quantities": [{"quantity": "heaped less flat, for the whole cluster (positive if flat is lower), in eV", "methods_and_checks": ["Slab DFT in our DFT code, on the lowest flat and heaped clusters that a search with learned potentials and DFT found. Each semilocal method relaxed those, and any hybrid's or VASP's values are single points. A positive binding is a gain. One that breaks or much stretches a bond of the slab counts as reacted, and is used only where no other was found, or where most clusters react. A cluster is heaped if an atom sits on top of others, or stands over 1.2 Å above one and clearly further from the slab, so an upright one counts. Any other is called flat, and can be tilted, puckered or even three-dimensional. Either may be a saddle. This method missed our own marks against measurements. In r²SCAN+rVV10, dimers' binding on metals had a median error of 47% (0.09 eV; always guessing the measured median gives 34%), too strong in 6 of 14, with the right sign in 10 of 11 changes over 0.1 eV. Lone atoms' binding, nearly all on metals, had a median error of 26% (0.53 eV; always guessing the measured median gives 15%), too strong in 21 of 26, with the right sign in 48 of 62 changes over 0.1 eV. Whether the flat cluster of six is the lower gave the observed wetting in 50 of 59 pairs, and wrongly said 'wets' in 9 and 'does not wet' in 0, while guessing that metals alone are wetted gets 50. No nitride, silica or passivated face was among these. The search can miss a form's lowest cluster, and the slab, its mesh or a sheet's cell can be too small. A search of twice the effort from another seed, on 25 random pairs whose surface mostly stays intact, ended over 0.1 eV lower for 8 of 129 structures and as much higher for 1 (by at most 1.2 eV, or 11% of that one's binding against free atoms). It found 6 forms that the first hadn't, and missed 3. With a denser mesh (and a metal one layer thicker) or a wider sheet, the binding per atom of 12 clusters of four against free atoms moved by at most 0.09 eV (2%). Heaped less flat moved by at most 0.11 eV (10% of its mean size), but for one case whose new search missed the lowest heap, by 2.0 eV."], "members": [{"member": "2 atoms", "note": "Its own record lists doubts.", "r²SCAN+rVV10": 0.19, "PBEsol": 0.24, "rev-vdW-DF2": 0.18, "HSE06+D3(BJ)": 0.08}, {"member": "3 atoms", "note": "Its flat form's atoms differ in height by 1.2 Å, so that form isn't a level layer. Its own record lists doubts.", "r²SCAN+rVV10": -0.13, "PBEsol": -0.34, "rev-vdW-DF2": -0.24}, {"member": "6 atoms", "note": "Its flat form's atoms differ in height by 1.0 Å, so that form isn't a level layer. Its own record lists doubts.", "r²SCAN+rVV10": -1.83, "HSE06+D3(BJ)": -1.49}], "agreement": {"margin": 0.05, "all methods": {"on_each_member's_sign": {"agree": 3, "disagree": 0}, "on_each_pair's_order": {"agree": 2, "disagree": 0}}, "PBEsol against r²SCAN+rVV10": {"on_each_member's_sign": {"agree": 2, "disagree": 0}, "on_each_pair's_order": {"agree": 1, "disagree": 0}, "mean_difference": -0.08, "mean_absolute_difference_as_percent_of_the_mean_size": 81.2, "mean_absolute_difference_in_changes_between_members_as_percent_of_their_mean_size": 81.2}, "rev-vdW-DF2 against r²SCAN+rVV10": {"on_each_member's_sign": {"agree": 2, "disagree": 0}, "on_each_pair's_order": {"agree": 1, "disagree": 0}, "mean_difference": -0.06, "mean_absolute_difference_as_percent_of_the_mean_size": 37.5, "mean_absolute_difference_in_changes_between_members_as_percent_of_their_mean_size": 31.2}, "HSE06+D3(BJ) against r²SCAN+rVV10": {"on_each_member's_sign": {"agree": 2, "disagree": 0}, "on_each_pair's_order": {"agree": 1, "disagree": 0}, "mean_difference": 0.115, "mean_absolute_difference_as_percent_of_the_mean_size": 22.3, "mean_absolute_difference_in_changes_between_members_as_percent_of_their_mean_size": 22.3}}}, {"quantity": "binding of the last atom, against a lone adatom, in eV", "methods_and_checks": ["Slab DFT in our DFT code, on the lowest flat and heaped clusters that a search with learned potentials and DFT found. Each semilocal method relaxed those, and any hybrid's or VASP's values are single points. A positive binding is a gain. One that breaks or much stretches a bond of the slab counts as reacted, and is used only where no other was found, or where most clusters react. A cluster is heaped if an atom sits on top of others, or stands over 1.2 Å above one and clearly further from the slab, so an upright one counts. Any other is called flat, and can be tilted, puckered or even three-dimensional. Either may be a saddle. This method missed our own marks against measurements. In r²SCAN+rVV10, dimers' binding on metals had a median error of 47% (0.09 eV; always guessing the measured median gives 34%), too strong in 6 of 14, with the right sign in 10 of 11 changes over 0.1 eV. Lone atoms' binding, nearly all on metals, had a median error of 26% (0.53 eV; always guessing the measured median gives 15%), too strong in 21 of 26, with the right sign in 48 of 62 changes over 0.1 eV. Whether the flat cluster of six is the lower gave the observed wetting in 50 of 59 pairs, and wrongly said 'wets' in 9 and 'does not wet' in 0, while guessing that metals alone are wetted gets 50. No nitride, silica or passivated face was among these. The search can miss a form's lowest cluster, and the slab, its mesh or a sheet's cell can be too small. A search of twice the effort from another seed, on 25 random pairs whose surface mostly stays intact, ended over 0.1 eV lower for 8 of 129 structures and as much higher for 1 (by at most 1.2 eV, or 11% of that one's binding against free atoms). It found 6 forms that the first hadn't, and missed 3. With a denser mesh (and a metal one layer thicker) or a wider sheet, the binding per atom of 12 clusters of four against free atoms moved by at most 0.09 eV (2%). Heaped less flat moved by at most 0.11 eV (10% of its mean size), but for one case whose new search missed the lowest heap, by 2.0 eV."], "members": [{"member": "2 atoms", "note": "Its own record lists doubts.", "r²SCAN+rVV10": 0.32, "PBEsol": 0.29, "rev-vdW-DF2": 0.15, "HSE06+D3(BJ)": 0.03}, {"member": "3 atoms", "note": "Its flat form's atoms differ in height by 1.2 Å, so that form isn't a level layer. Its own record lists doubts.", "r²SCAN+rVV10": 1.66, "PBEsol": 1.81, "rev-vdW-DF2": 1.62}, {"member": "4 atoms", "note": "Its own record lists doubts.", "r²SCAN+rVV10": 2.3, "PBEsol": 2.23, "rev-vdW-DF2": 1.98}, {"member": "5 atoms", "note": "Its own record lists doubts.", "r²SCAN+rVV10": 1.43, "PBEsol": 1.53, "rev-vdW-DF2": 1.35}, {"member": "6 atoms", "note": "Its flat form's atoms differ in height by 1.0 Å, so that form isn't a level layer. Its own record lists doubts.", "r²SCAN+rVV10": 1.54, "PBEsol": 1.7, "rev-vdW-DF2": 1.52}], "agreement": {"margin": 0.05, "all methods": {"on_each_member's_sign": {"agree": 4, "disagree": 0, "too_close_to_tell": 1}, "on_each_pair's_order": {"agree": 10, "disagree": 0}}, "PBEsol against r²SCAN+rVV10": {"on_each_member's_sign": {"agree": 5, "disagree": 0}, "on_each_pair's_order": {"agree": 10, "disagree": 0}, "mean_difference": 0.062, "mean_absolute_difference_as_percent_of_the_mean_size": 7.0, "mean_absolute_difference_in_changes_between_members_as_percent_of_their_mean_size": 15.3}, "rev-vdW-DF2 against r²SCAN+rVV10": {"on_each_member's_sign": {"agree": 5, "disagree": 0}, "on_each_pair's_order": {"agree": 10, "disagree": 0}, "mean_difference": -0.126, "mean_absolute_difference_as_percent_of_the_mean_size": 8.7, "mean_absolute_difference_in_changes_between_members_as_percent_of_their_mean_size": 17.4}}}, {"quantity": "energy per atom over the bulk metal, in eV", "methods_and_checks": ["Slab DFT in our DFT code, on the lowest flat and heaped clusters that a search with learned potentials and DFT found. Each semilocal method relaxed those, and any hybrid's or VASP's values are single points. A positive binding is a gain. One that breaks or much stretches a bond of the slab counts as reacted, and is used only where no other was found, or where most clusters react. A cluster is heaped if an atom sits on top of others, or stands over 1.2 Å above one and clearly further from the slab, so an upright one counts. Any other is called flat, and can be tilted, puckered or even three-dimensional. Either may be a saddle. This method missed our own marks against measurements. In r²SCAN+rVV10, dimers' binding on metals had a median error of 47% (0.09 eV; always guessing the measured median gives 34%), too strong in 6 of 14, with the right sign in 10 of 11 changes over 0.1 eV. Lone atoms' binding, nearly all on metals, had a median error of 26% (0.53 eV; always guessing the measured median gives 15%), too strong in 21 of 26, with the right sign in 48 of 62 changes over 0.1 eV. Whether the flat cluster of six is the lower gave the observed wetting in 50 of 59 pairs, and wrongly said 'wets' in 9 and 'does not wet' in 0, while guessing that metals alone are wetted gets 50. No nitride, silica or passivated face was among these. The search can miss a form's lowest cluster, and the slab, its mesh or a sheet's cell can be too small. A search of twice the effort from another seed, on 25 random pairs whose surface mostly stays intact, ended over 0.1 eV lower for 8 of 129 structures and as much higher for 1 (by at most 1.2 eV, or 11% of that one's binding against free atoms). It found 6 forms that the first hadn't, and missed 3. With a denser mesh (and a metal one layer thicker) or a wider sheet, the binding per atom of 12 clusters of four against free atoms moved by at most 0.09 eV (2%). Heaped less flat moved by at most 0.11 eV (10% of its mean size), but for one case whose new search missed the lowest heap, by 2.0 eV."], "members": [{"member": "2 atoms", "note": "Its own record lists doubts.", "r²SCAN+rVV10": 2.9, "PBEsol": 2.97, "rev-vdW-DF2": 2.73}, {"member": "3 atoms", "note": "Its flat form's atoms differ in height by 1.2 Å, so that form isn't a level layer. Its own record lists doubts.", "r²SCAN+rVV10": 2.4, "PBEsol": 2.42, "rev-vdW-DF2": 2.22}, {"member": "4 atoms", "note": "Its own record lists doubts.", "r²SCAN+rVV10": 1.99, "PBEsol": 2.03, "rev-vdW-DF2": 1.87}, {"member": "5 atoms", "note": "Its own record lists doubts.", "r²SCAN+rVV10": 1.92, "PBEsol": 1.94, "rev-vdW-DF2": 1.79}, {"member": "6 atoms", "note": "Its flat form's atoms differ in height by 1.0 Å, so that form isn't a level layer. Its own record lists doubts.", "r²SCAN+rVV10": 1.85, "PBEsol": 1.86, "rev-vdW-DF2": 1.7}], "agreement": {"margin": 0.04, "all methods": {"on_each_member's_sign": {"agree": 5, "disagree": 0}, "on_each_pair's_order": {"agree": 10, "disagree": 0}}, "PBEsol against r²SCAN+rVV10": {"on_each_member's_sign": {"agree": 5, "disagree": 0}, "on_each_pair's_order": {"agree": 10, "disagree": 0}, "mean_difference": 0.032, "mean_absolute_difference_as_percent_of_the_mean_size": 1.4, "mean_absolute_difference_in_changes_between_members_as_percent_of_their_mean_size": 5.4}, "rev-vdW-DF2 against r²SCAN+rVV10": {"on_each_member's_sign": {"agree": 5, "disagree": 0}, "on_each_pair's_order": {"agree": 10, "disagree": 0}, "mean_difference": -0.15, "mean_absolute_difference_as_percent_of_the_mean_size": 6.8, "mean_absolute_difference_in_changes_between_members_as_percent_of_their_mean_size": 6.2}}}]}